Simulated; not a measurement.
{"material": "R-3m RbErO₂(0001) on R3m ZrCl₂(0001)", "family": "junctions of semiconductors and insulators", "design": {"substrate": "ZrCl2", "film": "RbErO2", "fit": 1}, "method": "One abrupt interface between two stoichiometric slabs in vacuum, at 0 K, with the film strained to the substrate. Indices are on the axes of each space group's standard setting. Each crystal was relaxed beforehand in r²SCAN+rVV10 in VASP. The learned potential PET-MAD ranked its faces and endings, and with D3 chose the arrangement, and but for magnetic metals and some other magnets set the film's thinning and inner displacements and each slab's far face, which DFT holds as they are. r²SCAN+rVV10 in our DFT code (PAW, 480 eV, dipole correction) relaxed up to 6 Å on each side of the interface, and the same atoms of each slab alone, for up to three pairs of endings. The values are those of the pair with the highest work of separation less the cost of its two cuts, which is the potential's less what the bare slabs gain in DFT. Band edges are those of the unstrained bulk crystals in HSE06, plus any spin–orbit shift from r²SCAN in VASP, lined up by the atoms' potentials in each slab's middle, and followed to the interface along any field there.", "check_against_measurements": {"summary": "The valence offsets were compared with published measurements on 103 pairs, whatever face was measured, and the conduction offsets on 40, many of them derived from measured gaps. They were 0.91 and 0.93 eV off (root mean square). Half of the valence offsets were within 0.38 eV, but 19 missed by over 1 eV, and the worst by 3.9 eV. Sorted afterwards, those with a face that is said to be made neutral by a partly filled plane, or with a warning of a field, did no better than predicting no change, and those with a gap of over 6 eV were about 1.2 eV off. The work and the dipole are unchecked. About a fifth of the library was added after this comparison: most of its magnets, ordered alloys and semimetals, every crystal of over 24 atoms, and those with Pr, Nd or a noble gas.", "properties": {"valence offset": {"bar": "missed, with a mean error in a change of 0.92 eV, against a bar of 0.35 and 1.76 for predicting no change", "least_change_taken_as_resolved": "0.95 eV"}, "conduction offset": {"bar": "missed, with a mean error in a change of 0.70 eV, against a bar of 0.35 and 1.42 for predicting no change", "least_change_taken_as_resolved": "0.95 eV"}}}, "known_limit": "Where our DFT code holds a lanthanide's 4f shell in the core, it uses pslibrary's PAW files with an added f projector. That projector was set by agreement with VASP, so a repeat in VASP isn't wholly independent. Our DFT code often warns that a k-mesh, which is shifted off Γ, lacks the crystal's symmetry. For 107 bulk crystals with that warning, the HSE06 gaps were within 0.1 eV of VASP's. Its effect on the slabs is untested.", "warnings": ["The 4f electrons of Er are held in the core, as for a trivalent atom, by pslibrary's PAW files with an added f projector that was set by agreement with VASP.", "Nothing tests how far the two crystals would react in time, or whether this interface could be grown. Other faces, endings or oxygen contents can give very different values."], "caution": "Some of these results are doubtful; see the notes after them.", "substrate": {"formula": "ZrCl2", "space_group": "R3m", "lattice_lengths_A": [3.389, 3.389, 19.423], "face": "(0001)", "cells_in_the_ending": 1, "outer_planes_before_relaxing": "Cl, Zr at 1.7 Å", "on_the_relaxed_bare_face": "each element's outermost atom lies at a depth of 0.0 Å for Cl and 1.7 Å for Zr", "hse06_gap_eV": 1.37, "r2scan_rvv10_gap_without_spin_orbit_coupling_eV": 1.02, "spin_orbit_coupling_included": true, "bare_ionisation_energy_eV": 4.35, "bare_electron_affinity_eV": 2.99}, "film": {"formula": "RbErO2", "space_group": "R-3m", "lattice_lengths_A": [3.425, 3.425, 19.4], "face": "(0001)", "cells_in_the_ending": 2, "outer_planes_before_relaxing": "Rb, O₂ at 2.1 Å", "on_the_relaxed_bare_face": "each element's outermost atom lies at a depth of 0.0 Å for Rb, 1.8 Å for O and 2.9 Å for Er", "note": "The lattice lengths are the unstrained crystal's, and the bare levels the strained film's.", "hse06_gap_eV": 5.09, "r2scan_rvv10_gap_without_spin_orbit_coupling_eV": 4.09, "spin_orbit_coupling_included": true, "bare_ionisation_energy_eV": 2.13, "bare_electron_affinity_eV": -2.96}, "fit": "2 cells of RbErO₂(0001) on 2 of ZrCl₂(0001), with [11-20] along [1-210], in 19.9 Å² and 48 atoms; the film is strained by −1.1% and −1.1% in the plane and +0.6% along its normal", "values": {"valence_offset_eV": 0.29, "conduction_offset_eV": 4.01, "work_of_separation_J_per_m2": 0.24, "shortest_distance_across_A": 3.55, "interface_dipole_eV": -1.94, "alignment": "staggered (type II), with the lower conduction edge in ZrCl₂ and the higher valence edge in RbErO₂"}, "standard_errors": {}, "definitions": {"valence_offset_eV": "The film's valence edge less the substrate's.", "conduction_offset_eV": "The film's conduction edge less the substrate's.", "work_of_separation_J_per_m2": "The energy to part the interface into two relaxed slabs, with the film still strained.", "shortest_distance_across_A": "The shortest distance between an atom of the substrate and one of the film.", "interface_dipole_eV": "How far joining raises the film's levels against the substrate's, from where a common vacuum level puts them."}, "search": ["the learned potential PET-MAD, with D3's dispersion, relaxed 32 placings, and has a work of separation of 0.42 J/m² for this one", "ZrCl₂ ends, before relaxing and in one cell of its face, in Cl, Zr at 1.7 Å", "RbErO₂(0001) is made neutral by a partly filled outer plane, and ends, before relaxing and in 2 cells of its face, in Rb, O₂ at 2.1 Å", "the potential has no spin, and was given Y in place of Er"], "other_endings": [], "bonding": "shortest distance across 3.55 Å (Rb–Cl, the film's atom first); contacts within 1.17 times their covalent radii and 0.7 Å of both atoms' shortest: Rb–Cl 15.1 per nm² at 3.55–3.67 Å", "structure": {"cell_A": [[3.389, 0.0, 0.0], [0.0, 5.87, 0.0], [0.0, 0.0, 60.48]], "symbols": "Cl Zr Cl Cl Zr Cl Cl Zr Cl Cl Zr Cl Cl Zr Cl Cl Zr Cl Cl Zr Cl Cl Zr Cl Rb O O Er Er O O Rb Rb O O Er Er O O Rb Rb O O Er Er O O Rb", "substrate_atoms": 24, "positions_from_the_learned_potential_A": [[1.69, 0.98, 7.75], [1.69, 2.93, 9.47], [1.69, 0.98, 11.18], [1.69, 2.93, 14.21], [3.39, 1.96, 15.92], [0.0, 0.0, 17.63], [3.39, 1.96, 20.68], [1.69, 0.98, 22.39], [0.0, 1.96, 24.11], [1.7, 0.96, 27.12], [1.7, 2.92, 28.85], [1.7, 0.96, 30.57], [0.0, 3.91, 7.75], [3.39, 0.0, 9.47], [0.0, 3.91, 11.18], [0.0, 5.87, 14.21], [1.69, 4.89, 15.92], [1.69, 2.93, 17.63], [1.69, 4.89, 20.68], [3.39, 3.91, 22.39], [1.69, 4.89, 24.11], [0.01, 3.89, 27.12], [0.01, 5.84, 28.84], [0.0, 3.89, 30.61], [1.64, 4.77, 52.73], [1.64, 3.0, 50.78], [3.33, 5.81, 50.88], [1.64, 1.0, 49.76], [3.33, 3.91, 49.62], [1.63, 4.93, 48.47], [3.33, 1.93, 48.52], [3.33, 0.01, 46.41], [1.64, 2.95, 46.41], [3.33, 3.92, 44.31], [1.64, 0.99, 44.31], [3.33, 1.97, 43.16], [1.64, 4.9, 43.16], [3.33, 0.01, 42.02], [1.64, 2.95, 42.02], [1.64, 0.99, 39.91], [3.33, 3.92, 39.91], [1.64, 4.87, 37.91], [3.33, 2.0, 37.86], [1.64, 2.93, 36.58], [3.33, 0.01, 36.73], [1.64, 0.93, 35.6], [3.34, 3.99, 35.49], [1.63, 5.07, 33.59]], "relaxed_positions_A": [[1.69, 0.98, 7.75], [1.69, 2.93, 9.47], [1.69, 0.98, 11.18], [1.69, 2.93, 14.21], [3.39, 1.96, 15.92], [0.0, 0.0, 17.63], [3.39, 1.96, 20.68], [1.69, 0.98, 22.39], [0.0, 1.96, 24.11], [1.7, 0.97, 27.16], [1.69, 2.93, 28.87], [1.7, 0.98, 30.61], [0.0, 3.91, 7.75], [3.39, 0.0, 9.47], [0.0, 3.91, 11.18], [0.0, 5.87, 14.21], [1.69, 4.89, 15.92], [1.69, 2.93, 17.63], [1.69, 4.89, 20.68], [3.39, 3.91, 22.39], [1.69, 4.89, 24.11], [0.0, 3.91, 27.16], [0.0, 5.86, 28.88], [-0.0, 3.9, 30.61], [1.64, 4.76, 52.7], [1.64, 2.99, 50.75], [3.33, 5.8, 50.85], [1.64, 0.99, 49.74], [3.33, 3.9, 49.59], [1.64, 4.92, 48.44], [3.33, 1.92, 48.49], [3.34, 0.0, 46.39], [1.64, 2.94, 46.39], [3.33, 3.91, 44.28], [1.64, 0.98, 44.28], [3.33, 1.96, 43.14], [1.64, 4.89, 43.14], [3.33, 0.0, 41.99], [1.64, 2.94, 41.99], [1.64, 0.98, 39.88], [3.34, 3.91, 39.88], [1.64, 4.86, 37.82], [3.34, 1.99, 37.77], [1.64, 2.92, 36.57], [3.34, 0.01, 36.71], [1.64, 0.92, 35.58], [3.34, 3.98, 35.48], [1.64, 5.01, 33.64]], "largest_force_eV_per_A": 0.029}, "notes_on_the_results": {"warnings": ["Alone, the slab of RbErO₂ has states deep in its gap, as a face that isn't fully reconstructed does. Its bare levels, the dipole and the work may therefore be far from a real surface's, and so may the line-up where the crystals hardly bond."]}, "run_times": ["structure search with the learned potential PET-MAD and D3 (48 atoms): 103 s on 16 vCPUs (AMD EPYC).", "r²SCAN+rVV10 potentials and edges of a bulk crystal in our DFT code, 2 runs (3 to 4 atoms): 5 s each on 16 vCPUs (AMD EPYC).", "HSE06 band edges of a bulk crystal in our DFT code (3 atoms): 15 s on 16 vCPUs (Intel Xeon).", "HSE06 band edges of a bulk crystal in our DFT code (4 atoms): 30 s on 16 vCPUs (Intel Xeon).", "r²SCAN+rVV10 relaxation of a slab in our DFT code, 3 runs (24 to 48 atoms): 42 to 440 s each on 16 vCPUs (Intel Xeon).", "r²SCAN+rVV10 single point of a slab in our DFT code, 3 runs (24 to 48 atoms): 12 to 122 s each on 16 vCPUs (Intel Xeon)."]}